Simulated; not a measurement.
{"reaction": "TiCl4 + AlH3 → TiHCl3 + AlH2Cl", "what": "Exchange of ligands in the gas: Cl on Ti changes places with H on the Al of AlH3.", "about": "One reaction of two uncharged molecules in the gas. The first is a precursor for atomic layer or chemical vapour deposition, a fragment of one or the product of its earlier exchanges, and the other a co-reactant, etchant, by-product or radical that it may meet. Such reactions run where doses overlap, and are only analogues of those on a surface. The reaction was listed by rule, so the same pair may react faster in another way, and its molecules may never have been made. Each is taken as a monomer, though some, such as BH3 and many of Al's, dimerise. Formulas show which atoms are joined, and no multiple bonds.", "method": {"program": "PySCF 2.15.1, in Gaussian basis sets with density fitting. Elements beyond Kr have scalar-relativistic core potentials, and lighter ones no relativity.", "search": "The learned potential OrbMol-v2 searched each molecule's shapes, conformers and spins. It sought the path from random guesses with the bonds half made, and by drawing the free molecules together, and followed each saddle down on both sides. Isomers of one complex are taken to interconvert freely.", "structures": "The lowest few forms of each molecule and the lowest path's saddles were relaxed in ωB97X-D3(BJ), in def2-TZVP with def2-SVP on C and H. So were that path's intermediates, and the reactants' complex and the deepest one where the potential binds them by over 34 kJ/mol, in one whole spin. That functional also gave the harmonic vibrations (by finite differences), the dipoles, the Mayer bond orders and the Hirshfeld charges, whose free atoms are spherical, spin-restricted Hartree–Fock ones.", "energies": "Single points on those structures in def2-TZVPD, with no counterpoise correction. ωB97M-V is the main method, and each molecule has the spin that is lowest in it. Open shells are unrestricted, and so is a singlet saddle, pair's complex or molecule with a partly filled d shell, where ωB97X-D3(BJ) finds that lower. Those states were tested for stability only in that functional, from which the others start. The d⁰ molecules of Cr, Ru and Os were tested too, unless a doubt says otherwise, but are taken as open shells only where all four functionals prefer that by 8 kJ/mol or more, since exact exchange favours it. Other singlet molecules are restricted and untested. r²SCAN has no exact exchange, and usually puts barriers too low. Spin–orbit coupling is left out, but for the levels of free O, OH and halogen atoms, which are from separate first-order PBE0 runs in our DFT code.", "CCSD(T)": "On restricted Hartree–Fock orbitals with a frozen core, in def2-TZVPP, plus MP2's change on going to def2-QZVPP. It isn't extrapolated to a complete basis. Transition metals' outer s and p shells, and the d shells of Ga to Br and In to I, are correlated in these valence bases with no counterpoise correction, which overbinds their saddles and complexes (by up to 26 kJ/mol, or 39%, in a few tests in MP2).", "thermal_terms": "Ideal gases at 1 bar, of rigid rotors with unscaled harmonic vibrations, each in one conformer. The entropy of modes under about 100 cm⁻¹ is damped by Grimme's formula. All the methods share these terms.", "rates": "Transition-state theory from the free reactants over each saddle, with Eckart's tunnelling. That is in series with their meeting, as hard spheres 5 Å across, and with the products' parting, by detailed balance with such a meeting (or for a single product, with its falling apart at kT/h). They're forward rates, in the limit of high pressure, with any complex in a steady state. An error of 10 kJ/mol changes one eightfold at 300 °C. The shared entropies' error can be tenfold too, and isn't in the spread."}, "known_errors": ["Against measurements on small molecules, ωB97M-V missed three of our five marks. Its reaction enthalpies are off by 7 kJ/mol on average (8%) in 27 cases with no transition metal, which passed, and by 20 (24%) in 14 with one, which missed. Its 16 rates of abstraction are off threefold on average, which passed. Its 12 other rates are off twentyfold, and their changes between like cases by 106%, which missed. The worst are its only two of transition metals: Ti(NMe2)4 with NH3 is ten million times too slow, for no known reason, and Fe(CO)4 with H2, which changes spin, 20,000 times too fast. Its 20 activation energies are off by 7 kJ/mol (42%), which missed. In that order CCSD(T), which lacks that Ti case, is off by 6%, 16%, elevenfold, eightfold and 21%. Four more cases have no calculated rate. Nearly all the rates are of silanes and germanes, and none is of Mo, W, Ru, Rh or Ir, nor of an exchange between centres, a silylation, an addition to an oxo or a transfer of O.", "In 47 random cases with a rate, most of them small, a separate search from other random starts gave one over ten times higher in 1 (2%), by 300,000 times, and over ten times lower in 2.", "DFT refines only the potential's lowest saddle for a stage, unless that fails. "], "molecules": {"TiCl4": {"spin": "singlet", "reacting_bonds": ["Ti–Cl 2.16 Å, order 1.20"], "dipole_D": 0.0, "symmetry_number": 12}, "AlH3": {"spin": "singlet", "reacting_bonds": ["Al–H 1.59 Å, order 0.95"], "charges_e": ["Al +0.49"], "dipole_D": 0.0, "symmetry_number": 6}, "TiHCl3": {"spin": "singlet", "reacting_bonds": ["Ti–H 1.65 Å, order 0.97"], "dipole_D": 0.0, "symmetry_number": 3}, "AlH2Cl": {"spin": "singlet", "reacting_bonds": ["Al–Cl 2.10 Å, order 1.18"], "charges_e": ["Al +0.52"], "dipole_D": 1.3, "symmetry_number": 2}}, "reaction_enthalpy_at_298_K_kJ_mol": {"ωB97M-V": -2.8, "PW6B95-D3(BJ)": 9.9, "PBE0-D3(BJ)": 11.7, "r²SCAN-D4": 19.5, "CCSD(T)": 8.9, "range": "22.3 kJ/mol, 211% of their mean size", "signs": "differ"}, "of_which_zero_point_kJ_mol": 2.4, "reaction_entropy_at_298_K_J_mol_K": 30.4, "ωB97M-V_reaction_free_energy_at_1_bar_kJ_mol": {"100 °C": -14.3, "200 °C": -17.4, "300 °C": -20.5, "400 °C": -23.7}, "paths": [{"whole_spin": "singlet", "tries": 64, "path": "The lowest found. A lower one may exist.", "stages": [{"no_barrier": "On the potential the free reactants can fall together into an intermediate with both the old and the new bonds with no barrier. ωB97X-D3(BJ) single points at 17 places on that approach, from +0 to -104 kJ/mol over those molecules in their lowest spins, show none over 4 kJ/mol, though one between two of them wouldn't show, and that functional and basis tend to bind more than ωB97M-V does."}, {"no_barrier": "On the potential the free products can fall together into an intermediate with both the old and the new bonds with no barrier. ωB97X-D3(BJ) single points at 20 places on that approach, from +0 to -110 kJ/mol over those molecules in their lowest spins, show none over 4 kJ/mol, though one between two of them wouldn't show, and that functional and basis tend to bind more than ωB97M-V does."}], "lowest_complexes_found": [{"what": "the products' complex", "enthalpy_over_the_free_reactants_at_298_K_kJ_mol": {"ωB97M-V": -99.7, "PW6B95-D3(BJ)": -92.3, "PBE0-D3(BJ)": -94.8, "r²SCAN-D4": -81.5, "range": "18.2 kJ/mol, 20% of their mean size", "signs": "agree"}, "entropy_at_298_K_J_mol_K": -125.9, "parting": ["Ti–Cl 4.07 Å, order 0.02", "Al–H 3.35 Å, order 0.00"], "forming": ["Ti–H 1.64 Å, order 0.93", "Al–Cl 2.09 Å, order 1.19"], "other_bonds_between_the_two": ["Ti–Al 2.91 Å, order 0.26", "Ti–H 1.79 Å, order 0.53", "Cl–Al 2.23 Å, order 0.71"], "charge_on_the_first_reactants_atoms_e": -0.11}, {"what": "an intermediate with both the old and the new bonds", "enthalpy_over_the_free_reactants_at_298_K_kJ_mol": {"ωB97M-V": -72.0, "PW6B95-D3(BJ)": -79.8, "PBE0-D3(BJ)": -80.9, "r²SCAN-D4": -77.9, "range": "8.9 kJ/mol, 11% of their mean size", "signs": "agree"}, "entropy_at_298_K_J_mol_K": -132.1, "parting": ["Ti–Cl 2.37 Å, order 0.69", "Al–H 1.67 Å, order 0.46"], "forming": ["Ti–H 1.85 Å, order 0.48", "Al–Cl 2.27 Å, order 0.62"], "other_bonds_between_the_two": ["Ti–Al 3.01 Å, order 0.23"], "charge_on_the_first_reactants_atoms_e": 0.04}]}], "rates": {"no_saddle": "The methods enter only by the reaction's free energy, so their agreement says nothing of the rate's error.", "°C": [100, 200, 300, 400], "log10_rate_constant_cm3_per_molecule_and_s": {"ωB97M-V": [-9.4, -9.3, -9.3, -9.2], "PW6B95-D3(BJ)": [-9.6, -9.5, -9.4, -9.3], "PBE0-D3(BJ)": [-9.8, -9.5, -9.4, -9.3], "r²SCAN-D4": [-10.6, -10.1, -9.7, -9.5], "CCSD(T)": [-9.6, -9.4, -9.4, -9.3], "range": [1.2, 0.8, 0.4, 0.3]}, "ωB97M-V_log10_chance_per_collision": [0.0, 0.0, 0.0, 0.0], "ωB97M-V_limited_at_300_°C_by": "the reactants' meeting, so this is only a ceiling, and the need to line up can make the real rate far lower"}, "run_times": ["search over shapes, conformers and spins, with the learned potential OrbMol-v2, 4 runs (4 to 5 atoms): 13 to 32 s each on 4 vCPUs (AMD EPYC, Intel Xeon).", "ωB97X-D3(BJ) relaxations and vibrations, and single points in four functionals, in PySCF, 2 runs (5 atoms): 83 to 186 s each on 8 vCPUs (AMD EPYC).", "ωB97X-D3(BJ) relaxations and vibrations, and single points in four functionals, in PySCF, 2 runs (4 atoms): 15 to 25 s each on 4 vCPUs (AMD EPYC).", "search for a reaction's path, with the learned potential OrbMol-v2 (9 atoms): 162 s on 16 vCPUs (AMD EPYC).", "ωB97X-D3(BJ) single points along a path, in PySCF, 2 runs (9 atoms): 216 to 315 s each on 8 vCPUs (AMD EPYC, Intel Xeon).", "ωB97X-D3(BJ) relaxation of a complex, its vibrations, and single points in four functionals, in PySCF, 2 runs (9 atoms): 701 to 784 s each on 8 vCPUs (AMD EPYC, Intel Xeon).", "CCSD(T) in a triple-zeta basis, and MP2 in that and a quadruple-zeta one, in PySCF, 2 runs (5 atoms): 206 to 423 s each on 8 vCPUs (AMD EPYC, Intel Xeon).", "CCSD(T) in a triple-zeta basis, and MP2 in that and a quadruple-zeta one, in PySCF, 2 runs (4 atoms): 7 to 17 s each on 4 vCPUs (AMD EPYC)."]}